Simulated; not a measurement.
{"formula": "Ti5Mn2Ga", "space_group": "I4/mmm", "property": "plasma frequency and Fermi velocity", "method": {"name": "r²SCAN", "program": "The DFT code and BoltzTraP2 26.3.1", "known_error": "In our tests on 28 metals, its plasma frequencies missed the measured ones by 13% in the median and were mostly too high, most of all in the magnets Fe and FeSn, at 1.7 and 2.6 times the measured."}, "notes": ["BoltzTraP2 interpolated the bands from 380 irreducible k-points. The sums over the Fermi surface are at 300 K, without spin–orbit coupling. The plasma frequency is Drude's, unscreened. All electrons are taken to have one mean free path λ, which isn't calculated. Correlations that make electrons heavier are left out.", "These are the figures of the magnetic order that is given, and can change much with that order.", "The remaining notes are on the crystal's structure and ground state.", "r²SCAN can give a metal moments that are too large, or that the real one lacks, and can choose the wrong order."], "values": {"plasma_frequency_eV": 2.35, "rms_fermi_velocity_1e5_m_per_s": 2.13, "resistivity_times_mean_free_path_1e-16_ohm_m2": 22.1, "lowest_plasma_frequency_eV": 2.12, "highest_plasma_frequency_eV": 2.46, "resistivity_times_mean_free_path_along_best_axis_1e-16_ohm_m2": 20.0, "resistivity_times_mean_free_path_along_worst_axis_1e-16_ohm_m2": 27.8, "spin_polarisation_of_current_percent": 9}, "structure": {"cell": {"a": 4.278, "c": 13.083}, "sites": [["Ti", "2a", 0, 0, 0], ["Ti", "8g", 0, 0.5, 0.1415], ["Mn", "4e", 0, 0, 0.2476], ["Ga", "2b", 0, 0, 0.5]], "relaxed_in": "r²SCAN", "starting_structure": "a guess, made by putting other elements into another crystal's structure, and relaxing or resizing it with learned potentials"}, "ground_state": {"method": "r²SCAN", "program": "dft", "energy_above_hull_meV_per_atom": 20, "magnetic_order": "ferrimagnetic"}, "notes_on_the_results": {"notes": ["The plasma frequency is 2.46 eV in the ab plane and 2.12 along c, with a root mean square of 2.35.", "The resistivity times λ is 20.0 × 10⁻¹⁶ Ω m² in the ab plane and 27.8 along c, with a harmonic mean of 22.1.", "The mean plasma frequency is 1.74 eV for the majority spin and 1.58 eV for the minority spin, which add in squares. In these sums the two spins have 0.60 and 0.10 states per eV and atom, with root-mean-square velocities of 1.70 and 3.71 × 10⁵ m/s. With one relaxation time, the current's spin polarisation is 9%, in favour of the majority spin."]}, "run_times": {"this_property": ["r²SCAN single point with band energies, 5 runs (8 atoms, 800 k-points, spin-polarised): from 15 s (bands at 87 k-points) to 24 s (bands at 320 k-points) on 16 vCPUs (AMD EPYC), summing to 1.7 min.", "BoltzTraP2, band interpolation and Boltzmann transport, 3 runs (8 atoms, 11 bands): from 7 s (87 irreducible k-points) to 10 s (380 irreducible k-points) on 4 vCPUs (AMD EPYC), summing to 24 s.", "Together these used 29 vCPU-minutes."]}}